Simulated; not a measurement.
{"formula": "Cs2Ge4O9", "space_group": "P6_3/m", "property": "effective masses", "method": {"name": "r²SCAN without spin–orbit coupling or phonons, as the bare bands' conductivity masses, averaged over each edge's carriers at 300 K", "program": "The DFT code and BoltzTraP2 26.3.1", "known_error": "We have no test on bands as narrow as its holes', whose masses depend strongly on the functional, and whose real carriers often hop as small polarons, while in our tests the electrons' masses of 12 semiconductors were 8% off HSE06's."}, "notes": ["A carrier's mass is the harmonic mean over directions.", "The distance to the next band is the least at one k-point, among the states within 0.1 eV of the edge.", "The remaining notes are on the crystal's structure and ground state.", "The gap in r²SCAN is typically 20 to 30% too narrow, by our tests."], "structure": {"cell": {"a": 7.143, "c": 10.168}, "sites": [["Cs", "4f", "1/3", "2/3", 0.0572], ["Ge", "2b", 0, 0, 0], ["Ge", "6h", 0.3632, 0.142, 0.25], ["O", "6h", 0.4983, 0.4281, 0.25], ["O", "12i", 0.0285, 0.7959, 0.604]], "relaxed_in": "r²SCAN", "starting_structure": "a guess, made by putting other elements into another crystal's structure, and relaxing or resizing it with learned potentials"}, "values": {"electron_mass_mₑ": 0.39, "electron_masses_by_direction_mₑ": {"in the ab plane": 0.43, "along c": 0.32}, "electron_density_of_states_mass_mₑ": 0.38, "effective_density_of_conduction_states_at_300_K_per_cm3": 5.9e+18, "conduction_bottom_at": "Γ", "distance_to_the_next_conduction_band_eV": 1.84, "hole_mass_mₑ": 3.6, "hole_masses_by_direction_mₑ": {"in the ab plane": 8.0, "along c": 1.7}, "hole_density_of_states_mass_mₑ": 7.9, "effective_density_of_valence_states_at_300_K_per_cm3": 5.6e+20, "valence_top_at": "M", "distance_to_the_next_valence_band_eV": 0.0}, "ground_state": {"method": "r²SCAN", "program": "dft", "energy_above_hull_meV_per_atom": 0, "magnetic_order": "none"}, "run_times": {"this_property": ["r²SCAN single point with band energies, 6 runs (30 atoms, 48 k-points): from 11 s (bands at 15 k-points) to 62 s (bands at 320 k-points) on 16 vCPUs (Intel Xeon), summing to 3.9 min.", "BoltzTraP2, band interpolation and Boltzmann transport (30 atoms, 7 bands, 334 irreducible k-points): 10 s on 4 vCPUs (AMD EPYC).", "Together these used 62 vCPU-minutes."]}}